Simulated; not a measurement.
{"series": "Reactions with Al(CH3)2Cl in the gas: exchange of ligands, by its Al–Cl, at a precursor's CH3", "what_changes": "the precursor, which may be a fragment of one or the product of its earlier exchanges, and may never have been made", "about": "These values are gathered from the members' own records, and the series may have further members that aren't given here. A pair of members is compared in the methods that have both. The methods disagree on it if two put it in opposite orders, each by more than any stated margin, and it's otherwise too close to tell if one is within that margin. Signs are counted likewise. A percentage is null where the mean size is within the margin. Agreement between methods doesn't show that they're right.", "quantities": [{"quantity": "the reaction's enthalpy at 298 K, in kJ/mol", "methods_and_checks": ["Single points in def2-TZVPD in PySCF, on ωB97X-D3(BJ) structures (or in a few cases ωB97X-V's) that the learned potential OrbMol-v2 proposed, with harmonic thermal terms. Each is one reaction of free molecules in the gas, which was listed by rule, and the pair may react faster in another way. Against measurements on small molecules, ωB97M-V missed three of our five marks. Its reaction enthalpies are off by 7 kJ/mol on average (8%) in 27 cases with no transition metal, which passed, and by 20 (24%) in 14 with one, which missed. Its 16 rates of abstraction are off threefold on average, which passed. Its 12 other rates are off twentyfold, and their changes between like cases by 106%, which missed. The worst are its only two of transition metals: Ti(NMe2)4 with NH3 is ten million times too slow, for no known reason, and Fe(CO)4 with H2, which changes spin, 20,000 times too fast. Its 20 activation energies are off by 7 kJ/mol (42%), which missed. In that order CCSD(T), which lacks that Ti case, is off by 6%, 16%, elevenfold, eightfold and 21%. Four more cases have no calculated rate. Nearly all the rates are of silanes and germanes, and none is of Mo, W, Ru, Rh or Ir, nor of an exchange between centres, a silylation, an addition to an oxo or a transfer of O."], "members": [{"member": "Al(CH3)2Cl + Al(CH3)2Cl → Al(CH3)Cl2 + Al(CH3)3", "ωB97M-V": 17.8, "PW6B95-D3(BJ)": 17.8, "PBE0-D3(BJ)": 17.9, "r²SCAN-D4": 17.3}, {"member": "Ga(CH3)3 + Al(CH3)2Cl → Ga(CH3)2Cl + Al(CH3)3", "ωB97M-V": 22.5, "PW6B95-D3(BJ)": 20.7, "PBE0-D3(BJ)": 20.9, "r²SCAN-D4": 21.4}, {"member": "In(CH3)3 + Al(CH3)2Cl → In(CH3)2Cl + Al(CH3)3", "ωB97M-V": 11.0, "PW6B95-D3(BJ)": 8.2, "PBE0-D3(BJ)": 8.4, "r²SCAN-D4": 7.1}, {"member": "Pt(CH3)2(cod) + Al(CH3)2Cl → Pt(CH3)(cod)Cl + Al(CH3)3 (cod is 1,5-cyclooctadiene, C8H12)", "note": "Its own record has doubts.", "ωB97M-V": 52.0, "PW6B95-D3(BJ)": 49.3, "PBE0-D3(BJ)": 49.7, "r²SCAN-D4": 51.9}, {"member": "Pt(MeCp)(CH3)3 + Al(CH3)2Cl → Pt(MeCp)(CH3)2Cl + Al(CH3)3 (MeCp is methylcyclopentadienyl, C6H7)", "ωB97M-V": 99.2, "PW6B95-D3(BJ)": 96.5, "PBE0-D3(BJ)": 96.6, "r²SCAN-D4": 97.8}], "agreement": {"margin": 4.0, "all methods": {"on_each_member's_sign": {"agree": 5, "disagree": 0}, "on_each_pair's_order": {"agree": 9, "disagree": 0, "too_close_to_tell": 1}}, "PW6B95-D3(BJ) against ωB97M-V": {"on_each_member's_sign": {"agree": 5, "disagree": 0}, "on_each_pair's_order": {"agree": 9, "disagree": 0, "too_close_to_tell": 1}, "mean_difference": -2.0, "mean_absolute_difference_as_percent_of_the_mean_size": 4.9, "mean_absolute_difference_in_changes_between_members_as_percent_of_their_mean_size": 3.1}, "PBE0-D3(BJ) against ωB97M-V": {"on_each_member's_sign": {"agree": 5, "disagree": 0}, "on_each_pair's_order": {"agree": 9, "disagree": 0, "too_close_to_tell": 1}, "mean_difference": -1.8, "mean_absolute_difference_as_percent_of_the_mean_size": 4.5, "mean_absolute_difference_in_changes_between_members_as_percent_of_their_mean_size": 3.0}, "r²SCAN-D4 against ωB97M-V": {"on_each_member's_sign": {"agree": 5, "disagree": 0}, "on_each_pair's_order": {"agree": 10, "disagree": 0}, "mean_difference": -1.4, "mean_absolute_difference_as_percent_of_the_mean_size": 3.5, "mean_absolute_difference_in_changes_between_members_as_percent_of_their_mean_size": 4.0}}}, {"quantity": "the enthalpy of the fastest path's highest saddle over the free reactants at 298 K, in kJ/mol", "methods_and_checks": ["Single points in def2-TZVPD in PySCF, on ωB97X-D3(BJ) structures (or in a few cases ωB97X-V's) that the learned potential OrbMol-v2 proposed, with harmonic thermal terms. Each is one reaction of free molecules in the gas, which was listed by rule, and the pair may react faster in another way. Against measurements on small molecules, ωB97M-V missed three of our five marks. Its reaction enthalpies are off by 7 kJ/mol on average (8%) in 27 cases with no transition metal, which passed, and by 20 (24%) in 14 with one, which missed. Its 16 rates of abstraction are off threefold on average, which passed. Its 12 other rates are off twentyfold, and their changes between like cases by 106%, which missed. The worst are its only two of transition metals: Ti(NMe2)4 with NH3 is ten million times too slow, for no known reason, and Fe(CO)4 with H2, which changes spin, 20,000 times too fast. Its 20 activation energies are off by 7 kJ/mol (42%), which missed. In that order CCSD(T), which lacks that Ti case, is off by 6%, 16%, elevenfold, eightfold and 21%. Four more cases have no calculated rate. Nearly all the rates are of silanes and germanes, and none is of Mo, W, Ru, Rh or Ir, nor of an exchange between centres, a silylation, an addition to an oxo or a transfer of O."], "members": [{"member": "Pt(CH3)2(cod) + Al(CH3)2Cl → Pt(CH3)(cod)Cl + Al(CH3)3 (cod is 1,5-cyclooctadiene, C8H12)", "note": "Its own record has doubts.", "ωB97M-V": -2.8, "PW6B95-D3(BJ)": -6.1, "PBE0-D3(BJ)": -2.4, "r²SCAN-D4": 1.7}, {"member": "Pt(MeCp)(CH3)3 + Al(CH3)2Cl → Pt(MeCp)(CH3)2Cl + Al(CH3)3 (MeCp is methylcyclopentadienyl, C6H7)", "ωB97M-V": 80.6, "PW6B95-D3(BJ)": 69.7, "PBE0-D3(BJ)": 71.2, "r²SCAN-D4": 62.4}], "agreement": {"margin": 4.0, "all methods": {"on_each_member's_sign": {"agree": 1, "disagree": 0, "too_close_to_tell": 1}, "on_each_pair's_order": {"agree": 1, "disagree": 0}}, "PW6B95-D3(BJ) against ωB97M-V": {"on_each_member's_sign": {"agree": 1, "disagree": 0, "too_close_to_tell": 1}, "on_each_pair's_order": {"agree": 1, "disagree": 0}, "mean_difference": -7.1, "mean_absolute_difference_as_percent_of_the_mean_size": 17.0, "mean_absolute_difference_in_changes_between_members_as_percent_of_their_mean_size": 9.1}, "PBE0-D3(BJ) against ωB97M-V": {"on_each_member's_sign": {"agree": 1, "disagree": 0, "too_close_to_tell": 1}, "on_each_pair's_order": {"agree": 1, "disagree": 0}, "mean_difference": -4.5, "mean_absolute_difference_as_percent_of_the_mean_size": 11.8, "mean_absolute_difference_in_changes_between_members_as_percent_of_their_mean_size": 11.8}, "r²SCAN-D4 against ωB97M-V": {"on_each_member's_sign": {"agree": 1, "disagree": 0, "too_close_to_tell": 1}, "on_each_pair's_order": {"agree": 1, "disagree": 0}, "mean_difference": -6.85, "mean_absolute_difference_as_percent_of_the_mean_size": 27.2, "mean_absolute_difference_in_changes_between_members_as_percent_of_their_mean_size": 27.2}}}]}